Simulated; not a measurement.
{"formula": "CaScPt", "space_group": "Pnma", "property": "orbital make-up of the electronic states", "method": {"name": "r²SCAN, with Löwdin's projections of the states", "program": "our DFT code", "known_error": "In our tests on 61 crystals, our DFT code and VASP agreed within 0.05 eV on a centre and 1 point on a share nine times in ten, but another choice of orbitals often changes a share by 10 to 60% of itself, and typically moves a centre by 0.1 eV, or by 0.3 for an early metal's d and 0.7 for a metal's p."}, "notes": ["Our DFT code projects the states on free atoms' orbitals, made orthogonal by Löwdin's method, and our own script averages over energy, so counts and shares are approximate.", "A shell's centre is the mean energy of the middle 80% of its filled states, over all its element's atoms, and its marks are the means around their 10% and 90% points. Its count includes its share of the bonds, so a formally empty shell has one too.", "Energies are from the Fermi level, and states are counted down to −12 eV, or −17 for Sc 3d. A shell may have gaps between its marks, so its centre is a mean and needn't be a level. Weight in a distant band can pull a mark far out, and the centre too.", "Densities of states are of both spins, and are converged to about 5%, except beside narrow peaks and in dips. Those at the Fermi level are averaged over about 0.1 eV, so beside a steep edge they take in its tail.", "The rest of the states lies in shells that aren't named, such as most elements' outer s, or in no orbital, as between the atoms. Most metals' empty p shells aren't projected on, so their neighbours' counts and shares take in part of that weight.", "The empty d shell of Ca is projected on for the shares, and not for the counts.", "The d shells of Ca and Sc are wide enough to take in part of the neighbours' states, so their weight in the filled states and at the Fermi level can be too high.", "These states are calculated without spin–orbit coupling, which would split Pt 5d."], "structure": {"cell": {"a": 7.526, "b": 4.35, "c": 8.525}, "sites": [["Ca", "4c", 0.0239, 0.25, 0.1721], ["Sc", "4c", 0.143, 0.25, 0.5669], ["Pt", "4c", 0.2856, 0.25, 0.886]], "relaxed_in": "r²SCAN", "starting_structure": "a guess, made by putting other elements into another crystal's structure, and relaxing or resizing it with learned potentials"}, "values": {"filled_shells": {"Sc 3d": {"electrons_per_atom": 1.9, "centre_eV": -2.08, "lower_mark_eV": -4.0, "upper_mark_eV": -0.1}, "Pt 5d": {"electrons_per_atom": 9.2, "centre_eV": -3.58, "lower_mark_eV": -4.0, "upper_mark_eV": -3.2}}, "states_at_the_fermi_level_per_eV_per_atom": 0.87, "mean_states_per_eV_per_atom_in_ranges_from_the_fermi_level": {"−1.5 to 0 eV": 0.5, "−0.3 to 0 eV": 0.83, "0 to 0.3 eV": 0.86, "0 to 1.5 eV": 0.95}, "shares_at_the_fermi_level_percent": {"Sc 3d": 52, "Ca 3d": 16, "Pt 5d": 4, "the rest": 27}, "states_at_the_fermi_level_per_eV_per_atom_of_its_element": {"Ca 3d": 0.42, "Sc 3d": 1.35, "Pt 5d": 0.12}}, "ground_state": {"method": "r²SCAN", "program": "our DFT code", "energy_above_hull_meV_per_atom": 0, "magnetic_order": "none"}, "notes_on_the_results": {"notes": ["Within 1.5 eV of the Fermi level the density of states, per eV and atom and averaged over about 0.1 eV, is highest (1.93) at +1.45 eV. Within 1.5 eV of the Fermi level it is lowest (0.26) at −0.60 eV.", "The remaining notes are on the crystal's structure and ground state.", "An estimate puts this formula's other structure higher. It rests on a stored DFT result in VASP's r²SCAN, shifted by a fit to the scale of our DFT code's r²SCAN. Only the shift depends on a structure that a learned potential relaxed."]}, "run_times": {"this_property": ["Our DFT code, r²SCAN single point with density of states, 2 runs (12 atoms, 160 k-points, 1,080-point k-mesh for the density of states): 33 to 40 s each on 16 vCPUs.", "Of these, the runs added for the analysis of the shells (methods run: r²SCAN) used 11 vCPU-minutes.", "Of these, the runs added for the analysis of the Fermi level (methods run: r²SCAN) used 8.8 vCPU-minutes.", "A calculation may also rest on runs that weren't added for it."]}}